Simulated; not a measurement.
{"formula": "Ta2Rh5Ga", "space_group": "Pbam", "property": "Bader charges", "method": {"name": "r²SCAN, with Bader's analysis of the density", "program": "our DFT code", "known_error": "In our tests on over 100 crystals, our DFT code's and VASP's mean charges of an element differed by 0.01 e in the median, and by about 0.3 e at most, in perchlorates, where our DFT code's match a calculation with all the electrons."}, "notes": ["Sites are numbered by element in the order of the structure's list, and are given only where an element's atoms differ by 0.05 e or more.", "A Bader charge is not an oxidation state: in a salt it's usually smaller, and in an alloy it also counts how the atoms share the space.", "Our own script averages the atoms' charges, and gives any maximum of the density on a bond between two like atoms of a non-metal or metalloid to those atoms.", "Electrons between the atoms, as in an electride, count as an atom's unless the density has a maximum there.", "The values leave out spin–orbit coupling."], "values": {"mean_charges_e": {"Ta": 1.57, "Rh": -0.72, "Ga": 0.46}, "charges_of_unlike_sites_e": {"Rh1": -0.7, "Rh2": -0.77, "Rh3": -0.68}, "mean_basin_volumes_Å3": {"Ta": 12.4, "Rh": 16.0, "Ga": 11.4}}, "structure": {"cell": {"a": 5.444, "b": 10.688, "c": 4}, "sites": [["Ta", "4g", 0.1855, 0.14, 0], ["Rh", "2b", 0, 0, 0.5], ["Rh", "4g", 0.1979, 0.3899, 0], ["Rh", "4h", 0.0648, 0.7445, 0.5], ["Ga", "2d", 0, 0.5, 0.5]], "relaxed_in": "r²SCAN", "starting_structure": "a guess, made by putting other elements into another crystal's structure, and relaxing or resizing it with learned potentials"}, "ground_state": {"method": "r²SCAN", "program": "our DFT code", "energy_above_hull_meV_per_atom": 0, "magnetic_order": "none"}, "run_times": {"this_property": ["Our DFT code, r²SCAN single point with Bader charges (16 atoms, 378 k-points): 28 s on 16 vCPUs (AMD EPYC)."]}}